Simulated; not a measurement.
{"property": "segregation of a dopant, solute or vacancy to a planar fault", "host": "AlP", "host_structure": "zinc-blende", "fault": "intrinsic stacking fault on (1 1 1)", "guest": "interstitial Li, at a charge of +1", "series": ["Interstitials at the intrinsic stacking fault on (1 1 1) in zinc-blende AlP"], "definition": "A segregation energy is that of the cell with the guest at a site, less that with it at the reference, 11.5 Å from the fault's middle. A negative one means that the fault binds the guest. The cell has a uniform background of opposite charge, and no free carriers. The record is for this charge alone, which needn't be the stable one. The fault is polar: in r²SCAN an electron's potential energy steps by +0.069 eV across it, as the height rises towards the cation face. So a positive guest lies 0.069 eV higher anywhere below the fault, until free carriers screen the step. Its energies are shifted to count from the crystal on the other side, with the repeated cell's own field taken out. Every method takes r²SCAN's step, so they agree more than they otherwise would. ", "method": "r²SCAN in VASP 6.6.1, with plane waves and PAW, in a fixed periodic cell of 192 sites, in which the faults lie 25 Å apart and the guest 13.4 Å from its images. The learned potential PET-MAD, which knows no charge, relaxed 31 starts, in the empty spheres and bonds near the fault and far from it. r²SCAN relaxed every atom from 19 starts, among them the potential's lowest forms, shaken and without symmetry. It took the PAW files P, Al and Li_sv, and our own optimiser moved the atoms. Any Bader charges are critic2's, on VASP's grid, and any moments are within the PAW spheres. The plane waves had a cutoff of 520 eV, with Gaussian smearing of 0.01 eV, and energies are taken to zero width. The k-mesh was 2×2×1, shifted off Γ. Each final structure was run with and without spin, unless it had closed shells and a gap of over 0.4 eV, and the lower state kept. HSE06 and PBEsol repeated the main sites as single points on r²SCAN's structures, at 520 and 520 eV. The structures were scaled by 1.000 for PBEsol, which brings the pure host to that functional's own volume. HSE06 began from r²SCAN's spin, at the one k-point (¼, ¼, ¼) and with a coarser grid for the orbitals, and its energies add r²SCAN's change from those to its own mesh and grid. There is no spin–orbit coupling, and no vibration or temperature. Neighbours are listed out to 2.89 Å, or to 1.22 times the nearest one's distance if that is more. The clean fault's and the perfect crystal's values are from smaller cells, with their own meshes and cutoffs. VASP's warning BRMIX is harmless where it comes from starting a charged cell with neutral atoms' densities.", "known_errors": "No segregation energy has been checked against a measurement. Wider or longer cells moved ten guests' energies by 0.003 eV (3%) on average, and at most by 0.019. A search with about three times the starts, and harder shakes, changed one of 32 cases drawn at random by over 0.01 eV: an interstitial H, by 0.08. None of those guests had a lone pair. Any checks and tests that are quoted were made in another program, our DFT code, on like cells. On 33 cases in semiconductors, the two programs' segregation energies differed on average by 0.005 eV (2%) in r²SCAN and 0.004 (2%) in HSE06, and at most by 0.04 of 1.5 eV.", "segregation_energy_on_the_lowest_site_found_in_the_fault's_own_layers_eV": {"r2SCAN": 0.1, "HSE06": 0.096, "PBEsol": 0.058}, "agreement": "The methods agree on the sign. They span 0.042, or 50% of their mean size.", "lowest_site_near_the_fault": {"height_ang": 5.14, "segregation_energy_eV": {"r2SCAN": -0.001, "HSE06": 0.0, "PBEsol": -0.001}}, "sites": [{"height_ang": -1.49, "segregation_energy_eV": {"r2SCAN": 0.134}, "r2SCAN": {"neighbours_ang": "3 P at 2.484, 2 Al at 2.692, 1 Al at 2.696, 3 Al at 2.977, 2 P at 3.023, 1 P at 3.027", "bader_charge_e": 0.9, "gap_on_a_mesh_that_misses_the_band_edges_eV": 2.22}}, {"height_ang": 1.66, "segregation_energy_eV": {"r2SCAN": 0.816}, "r2SCAN": {"neighbours_ang": "1 P at 2.187, 1 Al at 2.259, 2 P at 2.451, 1 P at 2.462, 2 Al at 2.641, 1 Al at 2.651", "bader_charge_e": 0.8, "gap_on_a_mesh_that_misses_the_band_edges_eV": 2.26}}, {"height_ang": 1.69, "segregation_energy_eV": {"r2SCAN": 0.1, "HSE06": 0.096, "PBEsol": 0.058}, "r2SCAN": {"neighbours_ang": "1 P at 2.478, 2 P at 2.483, 3 Al at 2.696, 3 Al at 2.970", "bader_charge_e": 0.9, "gap_on_a_mesh_that_misses_the_band_edges_eV": 2.26}}, {"height_ang": -4.35, "segregation_energy_eV": {"r2SCAN": 0.058}, "r2SCAN": {"neighbours_ang": "2 P at 2.379, 2 P at 2.383, 1 Al at 2.805, 4 Al at 2.811, 1 Al at 2.817", "bader_charge_e": 0.9, "gap_on_a_mesh_that_misses_the_band_edges_eV": 2.16}}, {"height_ang": 4.35, "segregation_energy_eV": {"r2SCAN": 0.414}, "r2SCAN": {"neighbours_ang": "2 Al at 2.524, 2 Al at 2.531, 1 P at 2.694, 4 P at 2.702, 1 P at 2.712", "bader_charge_e": 0.9, "gap_on_a_mesh_that_misses_the_band_edges_eV": 2.23}}, {"height_ang": 5.14, "segregation_energy_eV": {"r2SCAN": -0.001, "HSE06": 0.0, "PBEsol": -0.001}, "r2SCAN": {"neighbours_ang": "1 P at 2.375, 1 P at 2.380, 2 P at 2.385, 1 Al at 2.801, 2 Al at 2.808, 2 Al at 2.812, 1 Al at 2.819", "bader_charge_e": 0.9, "gap_on_a_mesh_that_misses_the_band_edges_eV": 2.2}}, {"height_ang": 10.67, "segregation_energy_eV": {"r2SCAN": 0.421}, "r2SCAN": {"neighbours_ang": "4 Al at 2.527, 3 P at 2.701, 3 P at 2.706", "bader_charge_e": 0.9, "gap_on_a_mesh_that_misses_the_band_edges_eV": 2.1}}, {"height_ang": -10.68, "segregation_energy_eV": {"r2SCAN": 0.069}, "r2SCAN": {"neighbours_ang": "1 P at 2.375, 2 P at 2.382, 1 P at 2.386, 1 Al at 2.801, 3 Al at 2.809, 1 Al at 2.813, 1 Al at 2.819", "bader_charge_e": 0.9, "gap_on_a_mesh_that_misses_the_band_edges_eV": 2.07}}, {"height_ang": 11.46, "role": "the reference", "stands_at_eV": 0.0, "r2SCAN": {"neighbours_ang": "3 P at 2.380, 1 P at 2.386, 3 Al at 2.807, 3 Al at 2.813", "bader_charge_e": 0.9, "gap_on_a_mesh_that_misses_the_band_edges_eV": 2.08}}, {"height_ang": -11.47, "segregation_energy_eV": {"r2SCAN": 0.491}, "r2SCAN": {"neighbours_ang": "2 Al at 2.522, 2 Al at 2.530, 2 P at 2.699, 3 P at 2.704, 1 P at 2.711", "bader_charge_e": 0.9, "gap_on_a_mesh_that_misses_the_band_edges_eV": 2.08}}], "clean_fault_r2SCAN": {"energy_mJ_per_m2": 22.9, "expansion_along_the_normal_ang": 0.022, "volume_for_each_site_ang3": 20.5}, "perfect_crystal_r2SCAN": {"space_group": "F-43m (216)", "unstrained_cell_to_which_the_indices_refer": {"a_ang": 5.472, "b_ang": 5.472, "c_ang": 5.472, "alpha": 90.0, "beta": 90.0, "gamma": 90.0}, "bulk_modulus_at_fixed_shape_and_sites_GPa": 91, "unstrained_gap_on_its_own_denser_mesh_eV": 1.92}, "structures_r2SCAN": {"about": "The atoms are those nearest the guest, in Å from it, with z along the fault's normal.", "cell_ang": [[11.608, -6.702, 0.0], [0.0, 13.404, 0.0], [0.0, 0.0, 25.297]], "at_a_height_of_1.69_ang": ["Li 0.000 0.000 0.000", "P -1.933 -1.116 1.076", "P 0.002 2.238 1.077", "P 1.939 -1.117 1.077", "Al -2.023 -1.167 -1.343", "Al 0.002 2.340 -1.342", "Al 2.027 -1.167 -1.342", "Al -1.969 1.140 1.908", "Al 0.003 -2.274 1.908", "Al 1.974 1.140 1.908", "P 0.002 -2.211 -2.063", "P -1.915 1.108 -2.062", "P 1.920 1.109 -2.061"], "at_the_reference": ["Li 0.000 0.000 0.000", "P 1.944 -1.117 0.795", "P -1.944 -1.118 0.795", "P 0.001 0.005 -2.382", "P 0.001 2.249 0.795", "Al -1.985 -1.141 -1.622", "Al 0.000 -2.287 1.628", "Al 1.987 -1.141 -1.623", "Al 0.001 2.297 -1.623", "Al -1.984 1.151 1.627", "Al 1.986 1.152 1.627"]}, "run_times": ["r²SCAN relaxation of the perfect crystal, in VASP (2 atoms): 87 s on 16 vCPUs (Intel Xeon).", "r²SCAN relaxation of a fault, with single points of it and of the perfect crystal, in VASP, 2 runs (16 to 28 atoms): 332 to 987 s each on 32 vCPUs (AMD EPYC, Intel Xeon).", "a search of a guest's sites and forms on the learned potential PET-MAD (192 atoms): 141 s on 16 vCPUs (Intel Xeon).", "r²SCAN runs of the wide cell without a guest, in VASP, 2 runs (192 atoms): 742 to 2,170 s each on 32 vCPUs (AMD EPYC, Intel Xeon).", "r²SCAN relaxation and single point of a guest at one site, in VASP, 19 runs (193 atoms): 2,341 to 12,787 s each on 32 vCPUs (AMD EPYC, Intel Xeon).", "HSE06 single points on r²SCAN's structures, in VASP, 3 runs (193 atoms): 2,334 to 2,536 s each on 32 vCPUs (AMD EPYC, Intel Xeon).", "PBEsol search for the perfect crystal's volume, in VASP (2 atoms): 7 s on 16 vCPUs (Intel Xeon).", "PBEsol single points on r²SCAN's structures, in VASP, 3 runs (193 atoms): 360 to 526 s each on 32 vCPUs (AMD EPYC)."]}